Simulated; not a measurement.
{"material": "amorphous Si₁₈Ge₉Te₇₃", "family": "chalcogenide glasses", "design": {"Ge": 9, "As": 0, "Sb": 0, "Si": 18, "Ga": 0, "chalcogens": {"Te": 100}}, "nominal_atomic_percent": {"Si": 18, "Ge": 9, "Te": 73.0}, "method": "One small cell of this glass, which a learned potential quenched from the melt. r²SCAN-D3 in the DFT code relaxed the atoms without spin, in a cell whose volume the potential had set, and HSE06 was run on the result. A gap lies between a cell's highest filled and lowest empty levels at Γ. The gap without tail states leaves about four orbitals per hundred atoms out of each band. The formation energy is from the elements' crystals, with no correction. The quench is many orders of magnitude faster than any real melt's, and the glass has no hydrogen or pores, so a deposited film may be denser or lighter. This composition may crystallise or unmix when it is really melted. In tests r²SCAN-D3 lowered the potential's resting cells by 20 to 75 meV/atom, so the potential's structures are approximate.", "check_against_measurements": "None of these values has been checked against measurements.", "atoms_in_the_cell": {"Ge": 7, "Si": 14, "Te": 57}, "shows_crystalline_order": false, "formation_energy_ev_per_atom": 0.038, "r2scan_gap_ev": 0.669, "r2scan_gap_without_tail_states_ev": 1.129, "hse06_gap_ev": 1.038, "hse06_gap_without_tail_states_ev": 1.519, "relaxation": {"converged": true, "steps": 27, "energy_change_ev": -2.689, "largest_force_left_ev_per_angstrom": 0.04}, "structure_from_the_learned_potential": {"cubic_cell_side_angstrom": 14.155, "positions_angstrom": {"Ge": [[13.014, 12.254, 6.77], [12.279, 7.634, 13.93], [13.475, 0.861, 0.815], [10.949, 6.983, 7.636], [9.34, 8.876, 3.272], [3.789, 9.544, 8.697], [7.594, 3.634, 3.28]], "Si": [[1.384, 4.008, 7.901], [12.268, 13.127, 3.733], [2.672, 11.548, 5.559], [4.77, 4.022, 6.207], [11.306, 11.171, 12.474], [8.678, 4.119, 6.682], [13.95, 4.495, 0.872], [6.048, 10.873, 4.093], [3.597, 9.586, 11.871], [8.297, 2.827, 13.771], [11.088, 10.966, 0.639], [4.973, 2.446, 12.176], [2.866, 2.608, 9.01], [11.641, 3.97, 0.919]], "Te": [[11.156, 13.924, 5.868], [9.053, 11.907, 11.609], [3.061, 11.493, 10.306], [1.338, 2.627, 0.27], [6.004, 9.603, 12.647], [1.423, 7.599, 3.087], [7.224, 5.127, 13.808], [10.134, 9.489, 7.739], [2.284, 9.277, 6.56], [0.166, 0.345, 3.313], [4.729, 3.954, 0.06], [12.443, 10.625, 8.72], [6.596, 5.398, 7.321], [3.261, 7.455, 1.006], [4.32, 1.718, 7.162], [11.254, 2.742, 3.005], [7.907, 13.562, 8.032], [7.071, 8.047, 10.63], [12.862, 10.811, 4.575], [10.131, 13.653, 9.728], [9.957, 3.302, 8.715], [12.987, 12.914, 11.69], [10.748, 2.695, 13.078], [2.132, 11.092, 3.118], [1.324, 13.21, 6.881], [2.215, 9.732, 13.943], [1.511, 0.978, 10.368], [8.881, 9.812, 0.753], [3.567, 0.407, 12.482], [4.902, 3.87, 3.709], [10.086, 5.807, 9.819], [5.834, 11.613, 1.662], [3.598, 13.191, 2.035], [12.951, 9.498, 1.487], [6.406, 9.504, 8.39], [0.2, 5.118, 3.305], [14.118, 5.307, 9.516], [10.173, 5.756, 5.448], [10.722, 13.231, 1.716], [5.032, 12.421, 5.829], [4.221, 4.133, 10.455], [13.217, 1.291, 8.727], [5.898, 13.557, 9.857], [13.555, 7.046, 7.459], [7.594, 1.5, 1.603], [3.047, 7.663, 10.365], [0.496, 12.811, 13.871], [13.94, 2.738, 6.466], [7.318, 1.642, 11.714], [7.098, 7.37, 2.879], [11.58, 8.774, 11.68], [10.435, 6.206, 0.982], [8.133, 2.056, 5.401], [8.459, 11.031, 4.689], [5.257, 8.508, 4.542], [2.799, 5.604, 6.572], [0.168, 6.2, 13.238]]}}, "structure_relaxed_by_dft": {"cubic_cell_side_angstrom": 14.155, "positions_angstrom": {"Ge": [[13.252, 12.231, 6.55], [11.878, 7.45, 14.087], [13.639, 0.587, 0.346], [11.148, 7.373, 8.338], [9.441, 8.811, 3.509], [3.479, 9.714, 8.284], [7.019, 3.219, 3.013]], "Si": [[1.227, 3.944, 7.94], [12.236, 13.005, 3.663], [2.58, 11.774, 5.25], [4.698, 4.018, 6.301], [11.005, 11.074, 12.648], [8.677, 4.824, 6.632], [14.033, 4.403, 0.781], [6.19, 10.79, 3.877], [3.464, 9.383, 11.487], [8.372, 2.601, 14.003], [10.805, 10.779, 0.769], [5.113, 2.53, 12.148], [2.803, 2.644, 9.109], [11.83, 3.705, 1.161]], "Te": [[11.329, 13.866, 5.866], [8.863, 12.323, 12.126], [2.597, 11.373, 10.128], [1.312, 2.596, 13.955], [5.896, 9.54, 12.164], [2.524, 6.998, 2.812], [7.348, 4.815, 0.789], [10.396, 9.921, 8.72], [2.162, 9.415, 6.054], [0.026, 0.49, 3.1], [4.7, 3.613, 0.28], [13.003, 10.809, 8.678], [6.373, 5.633, 7.283], [3.461, 6.973, 0.298], [4.387, 1.735, 7.352], [11.952, 2.397, 3.34], [7.573, 0.162, 8.6], [7.005, 8.568, 9.843], [13.052, 10.72, 4.412], [9.947, 13.6, 9.913], [9.869, 3.596, 8.487], [12.898, 12.58, 11.846], [10.798, 2.535, 13.331], [1.745, 11.772, 2.824], [1.461, 13.327, 6.868], [2.197, 9.376, 13.614], [1.563, 0.862, 10.361], [8.648, 9.498, 0.975], [4.204, 0.224, 12.055], [4.579, 3.531, 3.817], [9.856, 5.836, 10.067], [5.972, 11.384, 1.389], [3.822, 13.206, 1.701], [12.805, 9.396, 1.417], [6.054, 10.362, 7.892], [0.315, 5.202, 3.12], [13.976, 4.971, 9.733], [10.256, 6.689, 5.968], [10.756, 13.143, 1.644], [4.994, 12.5, 5.36], [4.019, 4.219, 10.642], [13.188, 1.441, 8.982], [5.585, 12.805, 9.704], [13.764, 7.528, 8.706], [7.557, 1.03, 1.675], [3.163, 7.579, 9.711], [0.899, 12.641, 13.606], [13.878, 2.518, 6.552], [7.571, 2.487, 11.643], [7.32, 7.075, 3.515], [11.043, 8.623, 11.854], [10.522, 5.848, 1.64], [8.83, 3.023, 4.854], [8.475, 10.933, 4.836], [5.192, 8.52, 4.474], [2.645, 5.519, 6.559], [13.897, 6.155, 13.165]]}}, "run_times": ["a learned potential's quench at 0.5 K/ps in LAMMPS, 4 melts to a run, 4 runs (400 atoms): 4,329 to 4,925 s each on 4 vCPUs (AMD EPYC).", "a learned potential's quench of 6 small cells in LAMMPS (78 atoms): 200 s on 4 vCPUs (AMD EPYC).", "r²SCAN-D3 relaxation, 6 runs (78 to 81 atoms): 97 to 627 s each on 16 vCPUs (AMD EPYC, Intel Xeon).", "r²SCAN-D3 single point, 6 runs (78 to 81 atoms): 10 to 36 s each on 16 vCPUs (AMD EPYC).", "HSE06 single point, 6 runs (78 to 81 atoms): 26 to 81 s each on 16 vCPUs (AMD EPYC)."]}